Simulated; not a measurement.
{"formula": "AcMgH5", "space_group": "Cmcm", "property": "Bader charges", "method": {"name": "r²SCAN, with Bader's analysis of the density", "program": "our DFT code", "known_error": "In our tests on over 100 crystals, our DFT code's and VASP's mean charges of an element differed by 0.01 e in the median, and by about 0.3 e at most, in perchlorates, where our DFT code's match a calculation with all the electrons."}, "notes": ["Sites are numbered by element in the order of the structure's list, and are given only where an element's atoms differ by 0.05 e or more.", "A Bader charge is not an oxidation state: in a salt it's usually smaller, and in an alloy it also counts how the atoms share the space.", "Our own script averages the atoms' charges, and gives any maximum of the density on a bond between two like atoms of a non-metal or metalloid to those atoms.", "The values leave out spin–orbit coupling.", "The remaining notes are on the crystal's structure and ground state.", "The gap in r²SCAN is typically 20 to 30% too narrow, by our tests."], "structure": {"cell": {"a": 4.575, "b": 12.958, "c": 5.103}, "sites": [["Ac", "4c", 0, 0.1474, 0.25], ["Mg", "4c", 0, 0.4265, 0.25], ["H", "4c", 0, 0.8527, 0.25], ["H", "8e", 0.2442, 0, 0], ["H", "8f", 0, 0.3203, 0.51]], "relaxed_in": "r²SCAN", "starting_structure": "a guess, made by putting other elements into another crystal's structure, and relaxing or resizing it with learned potentials"}, "values": {"mean_charges_e": {"Ac": 2.02, "Mg": 1.68, "H": -0.74}, "charges_of_unlike_sites_e": {"H1": -0.68, "H2": -0.77, "H3": -0.74}, "mean_basin_volumes_Å3": {"Ac": 23.0, "Mg": 5.4, "H": 9.4}}, "ground_state": {"method": "r²SCAN", "program": "our DFT code", "energy_above_hull_meV_per_atom": 5, "magnetic_order": "none"}, "run_times": {"this_property": ["Our DFT code, r²SCAN single point with Bader charges (14 atoms, 240 k-points): 7 s on 4 vCPUs (AMD EPYC)."]}}